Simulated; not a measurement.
{"film": "amorphous In–Ga–Zn oxide (In:Ga:Zn = 2:1:3)", "defect": "one added F", "series": "Added F atoms in amorphous In–Ga–Zn oxide (In:Ga:Zn = 2:1:3), from site to site", "method": "Plane-wave PAW DFT in our DFT code, at the one k-point (¼, ¼, ¼) and at the film's own fixed lattice. r²SCAN found the structures, with the middle of a smooth cutoff at 330 eV in the searches and then at 540 eV. HSE06, DD-PBE0 and HISS are single points at those structures, at 510 eV. DD-PBE0 has 1/ε∞ = 0.26 of exact exchange, by the film's calculated ε∞, and HISS is a double range-separated hybrid. An even number of electrons was relaxed without spin, and then tested for a lower magnetic state in r²SCAN, but not in the hybrids. \"HSE06, relaxed\" is no single point, but has each structure converged again in HSE06. At each charge DFT relaxed starting structures about the site. Where a first round of those gave a form of the wanted sort, with an even number of electrons, a learned potential proposed more. The lowest form of that sort was taken, which needn't be the lowest in the cell. Where hops were searched, it then settled, step by step, into any lower minimum that it reaches with its charge kept, either over less than 0.2 eV or, if that minimum is no hop away, by a way no higher than its lowest hop. The film wasn't annealed about it. Only the ion F⁻ was searched, between the film's atoms or in the place of an O that it pushes out. The first starts lay within about 3.5 Å of the chosen O, and were followed wherever they relaxed to. A hop moves the defect by over 1.5 Å, or changes which anions are bonded to each other. It keeps its charge all the way, and in r²SCAN has a barrier back of at least 0.15 eV. Ways on which the charge leaves for a band weren't aimed at, and don't count. A move of under 2.5 Å counts only if the ion both loses a metal and gains one. Changing places with an O was hardly searched. A hop may only cross the void that it's in, and leaving that can take several times as much, so the lowest doesn't show how mobile it is. A hop's barrier is r²SCAN's highest saddle over the start, with no zero-point energy or correction for images. Where it has several, those within 0.1 eV of that one were tested too, and some lower ones, as where its prefactor is large. Its rate adds the waiting time over any of them that lengthens the wait by a quarter or more in some method. An untested one may still be the slowest. A rate is along that one way, and counts no time in any minimum but the start. A hop's end may fall further. A single hop may be undone, so these aren't the activation energies of diffusion. Climbing-image nudged elastic bands (NEBs) ran towards the likeliest neighbouring minima. A saddle was sought at each hump, and any that converged was relaxed down both sides, until saddles, or NEBs with no hump, joined the two ends, or a few rounds had run. The lowest hops found are given, with each sort of end in turn. Rates are from harmonic transition-state theory with quantum modes and no thermal expansion, times Skodje and Truhlar's tunnelling factor for a parabolic barrier. A prefactor is one saddle's rate divided by exp(−barrier/kT), so it includes the zero-point energy, which the barrier leaves out. Every method's rate has r²SCAN's prefactor, in which any other mode within 15 cm⁻¹ of zero counts as 15. The modes are the whole cell's, at the lower cutoff. Structures and charges are r²SCAN's. A way that was still unjoined after a few rounds of NEBs was dropped, unless those put it under every joined hop, in which case more were run. In, Ga and Zn count as bonded to O, F or N within 2.65, 2.35 and 2.5 Å, and to Cl within 0.35 more. Two anions are bonded within 2.1 Å, or 2.3 with Cl. A metal's count of O leaves out an added O₂. Its bond to O is broken or made if it passes that length by 0.15 Å on both sides.", "film's_making": "The film is modelled by 7 cubic, periodic and stoichiometric cells of 162 atoms, with no surface and no hydrogen of their own. A learned potential cooled each from a melt, at 10 K/ps from 1,900 to 700 K, at no pressure. 3 more of this film's cells were dropped for beginning to crystallise. r²SCAN relaxed the cells to zero pressure, though a cube keeps a shear stress of about 1 GPa, and aged them: it put a vacancy (neutral, and +2) or a proton at each O, or a hydride beside each metal atom, relaxed, undid that and relaxed again, and kept any form that was over 0.04 eV lower with no O–O or metal–metal bond. A wider search can still find lower ones. A sputtered or ALD film isn't made so, and its structure may differ.", "known_errors": "At 14 sites of seven such defects in two compositions, r²SCAN's search was repeated with about twice the starts and paths. Two, of F and Cl in an O's place, found lower starts and hadn't ended. Of the others' 14 lowest barriers, eight stayed within 0.05 eV, and six fell, by 3 to 23%, so a lower hop is often missed. Converged again in cells four times as large, in r²SCAN at the lower cutoff, 13 barriers moved by 0.06 eV (root mean square; 4% of their mean), and one of them by about 20%. Another, which moves 26 atoms, didn't converge there. At the same structures, 94 r²SCAN barriers, none of them O₂'s, differed in VASP by 0.05 eV (root mean square; 4% of their mean), and the oxide ion's by 9%. Against the RPA at the same structures, 131 barriers of F, Cl, N₂ and the oxide ion differed by 8% in r²SCAN, 4% in HSE06, 5% in DD-PBE0 and 14% in HISS (root mean squares, over their mean of 1.3 eV). These defects' prefactors weren't tested, and nor was the harmonic approximation.", "lab_check": "We know of no measured barrier or rate that is surely this defect's, so these values are unchecked.", "cell": {"atoms": "In24 Ga12 Zn36 O90", "side_Å": 12.56, "film's_density_g/cm³": 6.06}, "site": "cell 6, site 121, an O that was chosen at random, apart from its cell's others", "charges": [{"charge": "−1", "start": {"it_is": "a fluoride ion", "its_anions": [{"atom": "F", "its_metals_(and_how_many_O_each_has)": "Ga at 2.00 Å (4 O), Zn at 2.05 Å (3 O), In at 2.37 Å (6 O)", "Bader_charge_e": -0.81}]}, "search": "21 relaxations at neighbouring places, 22 NEBs and 26 saddles, some of which may be the same", "hops": [{"hop": "F moves to another place", "its_move_Å": 3.29, "its_metals": {"kept": "Ga", "lost": "InZn", "gained": "Ga"}, "saddles_on_the_way": 1, "film's_change": {"furthest_move": "F by 3.29 Å", "move_over_0.5_Å": "1 F, 2 O and 2 Zn", "bonds_broken": "1 Zn–O", "bonds_made": "1 In–O and 1 Zn–O"}, "saddle": {"its_unstable_mode_moves_most": "F", "its_anions": [{"atom": "F", "its_metals_(and_how_many_O_each_has)": "Ga at 1.92 Å (4 O), In at 2.24 Å (4 O)", "Bader_charge_e": -0.8}], "atoms_within_3.5_Å_of_the_moving_F_xyz": "F 0.00 0.00 0.00; Ga 0.97 -0.91 -1.38; In -2.13 -0.28 -0.61; Ga -0.03 -0.48 2.31; O -0.78 -1.73 -1.41; O 0.49 1.24 1.95; O 1.96 0.83 -1.42; O -2.30 0.97 1.15; O -1.48 -1.59 1.89; O -0.22 2.89 -0.23; Ga 1.51 2.42 -0.56; Ga -1.04 2.36 1.43; O 2.39 -1.73 -0.52; O 1.47 -1.66 2.61; O -2.38 0.99 -2.36", "imaginary_wavenumber_cm⁻¹": 92}, "end": {"it_is": "a fluoride ion", "its_anions": [{"atom": "F", "its_metals_(and_how_many_O_each_has)": "Ga at 1.94 Å (4 O), Ga at 1.96 Å (4 O)", "Bader_charge_e": -0.81}]}, "end_over_the_start_eV": {"r²SCAN": 0.87, "HSE06": 0.87, "DD-PBE0": 0.87, "HISS": 0.9, "HSE06, relaxed": 0.86}, "barrier_eV": {"r²SCAN": 1.1, "HSE06": 1.11, "DD-PBE0": 1.12, "HISS": 1.2, "HSE06, relaxed": 1.11}, "barrier's_range_across_methods": {"eV": 0.1, "percent_of_their_mean": 9}, "zero-point_change_eV": -0.01, "rates": {"100 °C": {"prefactor_THz": 12.0, "log10_of_the_rate_per_second": {"r²SCAN": -1.8, "HSE06": -1.9, "DD-PBE0": -2.1, "HISS": -3.1, "HSE06, relaxed": -1.9}, "range_in_decades": 1.3}, "250 °C": {"prefactor_THz": 12.0, "log10_of_the_rate_per_second": {"r²SCAN": 2.5, "HSE06": 2.4, "DD-PBE0": 2.3, "HISS": 1.5, "HSE06, relaxed": 2.4}, "range_in_decades": 1.0}, "400 °C": {"prefactor_THz": 12.0, "log10_of_the_rate_per_second": {"r²SCAN": 4.8, "HSE06": 4.8, "DD-PBE0": 4.7, "HISS": 4.1, "HSE06, relaxed": 4.8}, "range_in_decades": 0.7}}}, {"hop": "F moves to another place", "its_move_Å": 2.3, "its_metals": {"kept": "Zn", "lost": "InGa", "gained": "Zn"}, "saddles_on_the_way": 1, "film's_change": {"furthest_move": "F by 2.30 Å", "move_over_0.5_Å": "1 F, 3 O and 2 Zn", "bonds_broken": "3 Zn–O", "bonds_made": "3 Zn–O"}, "saddle": {"its_unstable_mode_moves_most": "O", "its_anions": [{"atom": "F", "its_metals_(and_how_many_O_each_has)": "Zn at 1.94 Å (3 O), Zn at 1.94 Å (4 O)", "Bader_charge_e": -0.79}], "moving_O's_metals": "In at 2.03 Å (6 O), In at 2.06 Å (5 O), Zn at 2.30 Å (4 O)", "atoms_within_3.5_Å_of_the_moving_O_xyz": "O 0.00 0.00 0.00; In 0.74 0.43 -1.84; In 0.78 -1.46 1.22; Zn -1.92 0.53 1.16; O -0.89 -0.71 2.28; Zn -0.91 -1.91 -1.65; Zn 0.19 2.47 1.14; F 1.88 1.58 1.45; O 0.33 2.48 -1.49; O 0.06 -2.93 -0.28; O -1.21 -0.26 -2.67; O -2.66 1.31 -0.49; O 1.74 -1.45 -2.34; O 2.78 -0.74 1.66; Zn 3.24 0.87 0.26", "imaginary_wavenumber_cm⁻¹": 110}, "end": {"it_is": "a fluoride ion", "its_anions": [{"atom": "F", "its_metals_(and_how_many_O_each_has)": "Zn at 1.89 Å (3 O), Zn at 1.98 Å (4 O)", "Bader_charge_e": -0.79}]}, "end_over_the_start_eV": {"r²SCAN": 0.88, "HSE06": 0.84, "DD-PBE0": 0.84, "HISS": 0.86, "HSE06, relaxed": 0.83}, "barrier_eV": {"r²SCAN": 1.2, "HSE06": 1.18, "DD-PBE0": 1.19, "HISS": 1.23, "HSE06, relaxed": 1.18}, "barrier's_range_across_methods": {"eV": 0.05, "percent_of_their_mean": 4}, "zero-point_change_eV": -0.02, "rates": {"100 °C": {"prefactor_THz": 110.0, "log10_of_the_rate_per_second": {"r²SCAN": -2.1, "HSE06": -1.9, "DD-PBE0": -2.0, "HISS": -2.6, "HSE06, relaxed": -1.9}, "range_in_decades": 0.7}, "250 °C": {"prefactor_THz": 120.0, "log10_of_the_rate_per_second": {"r²SCAN": 2.5, "HSE06": 2.7, "DD-PBE0": 2.6, "HISS": 2.2, "HSE06, relaxed": 2.7}, "range_in_decades": 0.5}, "400 °C": {"prefactor_THz": 120.0, "log10_of_the_rate_per_second": {"r²SCAN": 5.1, "HSE06": 5.2, "DD-PBE0": 5.2, "HISS": 4.8, "HSE06, relaxed": 5.2}, "range_in_decades": 0.4}}}], "barriers_of_the_other_hops_that_were_found,_in_r²SCAN_at_the_lower_cutoff_eV": [1.46, 1.55, 2.15]}], "note_on_the_runs": "A run of rough relaxations has up to four, with the time of all and the steps of the longest.", "run_times": ["rough r²SCAN relaxations of a search, in our DFT code, 6 runs (163 atoms): 141 to 556 s each on 4 vCPUs (AMD EPYC).", "rough r²SCAN bands, with their saddles and descents, in our DFT code, 22 runs (163 atoms): 205 to 3,609 s each on 4 vCPUs (AMD EPYC, AMD EPYC 9755, Intel Xeon).", "r²SCAN saddle search and single point, in our DFT code, 2 runs (163 atoms): 255 to 279 s each on 8 vCPUs (AMD EPYC 9755).", "single points in HSE06, DD-PBE0, HISS, with the search for lower states, in our DFT code, 4 runs (163 atoms): 38 to 53 s each on one H100.", "HSE06 saddle search and single point, in our DFT code, 2 runs (163 atoms): 25 to 26 s each on one H100.", "r²SCAN relaxation and single point, in our DFT code, 2 runs (163 atoms): 226 to 284 s each on 8 vCPUs (AMD EPYC 9755).", "HSE06 relaxation and single point, in our DFT code, 2 runs (163 atoms): 29 to 37 s each on one H100.", "the whole cell's rough r²SCAN force constants, by finite differences, in our DFT code, 3 runs (163 atoms): 200 to 234 s each on one H100."]}